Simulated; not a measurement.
{"series": "Wet etching by H₃O⁺ (hydrolysis), with 3 further water molecules: Ge–SiH₃, with H or SiH₃ on the centre", "what_changes": "the number of SiH₃ groups on the centre", "about": "These values are gathered from the members' own records, and the series may have further members that aren't given here. A pair of members is compared in the methods that have both. The methods disagree on it if two put it in opposite orders, each by more than any stated margin, and it's otherwise too close to tell if one is within that margin. Signs are counted likewise. A percentage is null where the mean size is within the margin. Agreement between methods doesn't show that they're right.", "quantities": [{"quantity": "the free-energy barrier at 25 °C, in kJ/mol, as the largest rise from the separate reactants, their complex or an intermediate", "methods_and_checks": ["Each cluster is a free molecule, whose name gives the bond that breaks after a dash, or as atoms 1 and 2 of its SMILES, and one step's rate isn't a film's etch rate. The functionals' values are def2-TZVPD single points by PySCF 2.15.1, in SMD water unless another continuum is named, on B3LYP-D4's structures, which a learned potential proposed, and with B3LYP-D4's vibrations. Any CCSD(T) is Psi4 1.11's DLPNO, with MP2's correction to the basis limit and ωB97M-V's solvation. The separate reactants are the cluster alone, and the etchant with its waters, each at 1 mol/L but for water, which is pure. Every method's barrier is along the path whose top is the lowest found by ωB97M-V, though it may start from a minimum beside that path, and every method's highest free energy is on that same path, which needn't be the lowest by the other methods. These calculations missed their check against measurements. ωB97M-V's barriers are 13 kJ/mol (17%) off on average for molecules in water, and order 49 of 53 clearly different pairs rightly, but its differences are about as far off as the measured ones are large. Against films' etch rates it's 27 kJ/mol (30%) off for Si, Ge and their compounds, and 44 (54%) too low for metals' oxides. It orders only 24 of 35 clear pairs of films rightly, and wrongly makes nitride faster than silica in dilute HF, and Ge slower than Si in H₂O₂.", "Water's own path also runs in such a bath, so a barrier above water's doesn't mean that this etchant slows the step."], "members": [{"member": "GeH₃–SiH₃", "note": "Direct.", "ωB97M-V": 203.7, "PBE0-D3(BJ)": 195.3, "r²SCAN-D4": 187.7, "LC-ωPBE-D3(BJ)": 209.6, "CCSD(T)": 215.3, "ωB97M-V in C-PCM": 208.0}, {"member": "GeH₂(SiH₃)–SiH₃", "note": "Direct.", "ωB97M-V": 204.9, "PBE0-D3(BJ)": 198.6, "r²SCAN-D4": 190.6, "LC-ωPBE-D3(BJ)": 210.9, "ωB97M-V in C-PCM": 207.7}, {"member": "GeH(SiH₃)₂–SiH₃", "note": "Direct.", "ωB97M-V": 208.5, "PBE0-D3(BJ)": 203.9, "r²SCAN-D4": 196.1, "LC-ωPBE-D3(BJ)": 213.6, "ωB97M-V in C-PCM": 207.9}, {"member": "Ge(SiH₃)₃–SiH₃", "note": "Dissociative.", "ωB97M-V": 211.8, "PBE0-D3(BJ)": 206.4, "r²SCAN-D4": 200.6, "LC-ωPBE-D3(BJ)": 216.8, "ωB97M-V in C-PCM": 208.1}], "agreement": {"margin": 4.0, "all methods": {"on_each_member's_sign": {"agree": 4, "disagree": 0}, "on_each_pair's_order": {"agree": 0, "disagree": 0, "too_close_to_tell": 6}}, "PBE0-D3(BJ) against ωB97M-V": {"on_each_member's_sign": {"agree": 4, "disagree": 0}, "on_each_pair's_order": {"agree": 3, "disagree": 0, "too_close_to_tell": 3}, "mean_difference": -6.17, "mean_absolute_difference_as_percent_of_the_mean_size": 3.0, "mean_absolute_difference_in_changes_between_members_as_percent_of_their_mean_size": 44.1}, "r²SCAN-D4 against ωB97M-V": {"on_each_member's_sign": {"agree": 4, "disagree": 0}, "on_each_pair's_order": {"agree": 3, "disagree": 0, "too_close_to_tell": 3}, "mean_difference": -13.5, "mean_absolute_difference_as_percent_of_the_mean_size": 6.5, "mean_absolute_difference_in_changes_between_members_as_percent_of_their_mean_size": 58.4}, "LC-ωPBE-D3(BJ) against ωB97M-V": {"on_each_member's_sign": {"agree": 4, "disagree": 0}, "on_each_pair's_order": {"agree": 2, "disagree": 0, "too_close_to_tell": 4}, "mean_difference": 5.5, "mean_absolute_difference_as_percent_of_the_mean_size": 2.7, "mean_absolute_difference_in_changes_between_members_as_percent_of_their_mean_size": 13.6}, "ωB97M-V in C-PCM against ωB97M-V": {"on_each_member's_sign": {"agree": 4, "disagree": 0}, "on_each_pair's_order": {"agree": 0, "disagree": 0, "too_close_to_tell": 6}, "mean_difference": 0.7, "mean_absolute_difference_as_percent_of_the_mean_size": 1.4, "mean_absolute_difference_in_changes_between_members_as_percent_of_their_mean_size": 98.2}}}, {"quantity": "the path's highest free energy above the separate reactants at 25 °C, in kJ/mol", "methods_and_checks": ["Each cluster is a free molecule, whose name gives the bond that breaks after a dash, or as atoms 1 and 2 of its SMILES, and one step's rate isn't a film's etch rate. The functionals' values are def2-TZVPD single points by PySCF 2.15.1, in SMD water unless another continuum is named, on B3LYP-D4's structures, which a learned potential proposed, and with B3LYP-D4's vibrations. Any CCSD(T) is Psi4 1.11's DLPNO, with MP2's correction to the basis limit and ωB97M-V's solvation. The separate reactants are the cluster alone, and the etchant with its waters, each at 1 mol/L but for water, which is pure. Every method's barrier is along the path whose top is the lowest found by ωB97M-V, though it may start from a minimum beside that path, and every method's highest free energy is on that same path, which needn't be the lowest by the other methods. These calculations missed their check against measurements. ωB97M-V's barriers are 13 kJ/mol (17%) off on average for molecules in water, and order 49 of 53 clearly different pairs rightly, but its differences are about as far off as the measured ones are large. Against films' etch rates it's 27 kJ/mol (30%) off for Si, Ge and their compounds, and 44 (54%) too low for metals' oxides. It orders only 24 of 35 clear pairs of films rightly, and wrongly makes nitride faster than silica in dilute HF, and Ge slower than Si in H₂O₂.", "Water's own path also runs in such a bath, so a barrier above water's doesn't mean that this etchant slows the step."], "members": [{"member": "GeH₃–SiH₃", "ωB97M-V": 203.7, "PBE0-D3(BJ)": 195.3, "r²SCAN-D4": 187.7, "LC-ωPBE-D3(BJ)": 209.6, "CCSD(T)": 215.3, "ωB97M-V in C-PCM": 208.0}, {"member": "GeH₂(SiH₃)–SiH₃", "ωB97M-V": 204.9, "PBE0-D3(BJ)": 198.6, "r²SCAN-D4": 190.6, "LC-ωPBE-D3(BJ)": 210.9, "ωB97M-V in C-PCM": 207.7}, {"member": "GeH(SiH₃)₂–SiH₃", "ωB97M-V": 208.5, "PBE0-D3(BJ)": 203.9, "r²SCAN-D4": 196.1, "LC-ωPBE-D3(BJ)": 213.6, "ωB97M-V in C-PCM": 207.9}, {"member": "Ge(SiH₃)₃–SiH₃", "ωB97M-V": 211.8, "PBE0-D3(BJ)": 206.4, "r²SCAN-D4": 200.6, "LC-ωPBE-D3(BJ)": 216.8, "ωB97M-V in C-PCM": 208.1}], "agreement": {"margin": 4.0, "all methods": {"on_each_member's_sign": {"agree": 4, "disagree": 0}, "on_each_pair's_order": {"agree": 0, "disagree": 0, "too_close_to_tell": 6}}, "PBE0-D3(BJ) against ωB97M-V": {"on_each_member's_sign": {"agree": 4, "disagree": 0}, "on_each_pair's_order": {"agree": 3, "disagree": 0, "too_close_to_tell": 3}, "mean_difference": -6.17, "mean_absolute_difference_as_percent_of_the_mean_size": 3.0, "mean_absolute_difference_in_changes_between_members_as_percent_of_their_mean_size": 44.1}, "r²SCAN-D4 against ωB97M-V": {"on_each_member's_sign": {"agree": 4, "disagree": 0}, "on_each_pair's_order": {"agree": 3, "disagree": 0, "too_close_to_tell": 3}, "mean_difference": -13.5, "mean_absolute_difference_as_percent_of_the_mean_size": 6.5, "mean_absolute_difference_in_changes_between_members_as_percent_of_their_mean_size": 58.4}, "LC-ωPBE-D3(BJ) against ωB97M-V": {"on_each_member's_sign": {"agree": 4, "disagree": 0}, "on_each_pair's_order": {"agree": 2, "disagree": 0, "too_close_to_tell": 4}, "mean_difference": 5.5, "mean_absolute_difference_as_percent_of_the_mean_size": 2.7, "mean_absolute_difference_in_changes_between_members_as_percent_of_their_mean_size": 13.6}, "ωB97M-V in C-PCM against ωB97M-V": {"on_each_member's_sign": {"agree": 4, "disagree": 0}, "on_each_pair's_order": {"agree": 0, "disagree": 0, "too_close_to_tell": 6}, "mean_difference": 0.7, "mean_absolute_difference_as_percent_of_the_mean_size": 1.4, "mean_absolute_difference_in_changes_between_members_as_percent_of_their_mean_size": 98.2}}}]}